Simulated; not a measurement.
{"series": "Interstitials diffusing along the (211) twin boundary of WSi2 (C11b)", "what_changes": "the moving element", "about": "These values are gathered from the members' own records, and the series may have further members that aren't given here. A pair of members is compared in the methods that have both. The methods disagree on it if two put it in opposite orders, each by more than any stated margin, and it's otherwise too close to tell if one is within that margin. Signs are counted likewise. A percentage is null where the mean size is within the margin. Agreement between methods doesn't show that they're right.", "quantities": [{"quantity": "migration barrier in the easiest direction, in eV", "methods_and_checks": ["r²SCAN forms and saddles in the DFT code, from a learned potential's search, with the other methods as single points on those structures, scaled to their own lattices. They're at 0 K, with one defect in a small periodic cell. Each migration barrier counts from the lowest state in its own cell, so a boundary that binds the mover can have a higher one than the crystal and still carry more. A migration barrier leaves out the cost of forming the defect. Antisites weren't sought beside a guest, while one of the host's own defects stands for any small group that was found with that atom less or more. Too few measurements could be compared to pass or fail our migration barriers in conducting compounds. The mean error of r²SCAN was 1.56 eV for 3 loosely measured activation energies of guests in films of TiN (205% of their size, with all of ours too high). Such measurements disagree widely, and a film may have open gaps between its grains."], "members": [{"member": "H as an interstitial", "r²SCAN": 0.4, "PBEsol": 0.45, "RPBE": 0.39}, {"member": "B as an interstitial", "note": "For B as an interstitial, at the boundary: its lowest form also has Si of the clean cell over 0.7 Å from any site, as when the guest pushes an atom aside or takes its place.", "r²SCAN": 1.2, "PBEsol": 1.02, "RPBE": 1.03}, {"member": "C as an interstitial", "note": "For C as an interstitial, at the boundary: its lowest form also has Si of the clean cell over 0.7 Å from any site, as when the guest pushes an atom aside or takes its place.", "r²SCAN": 1.66, "PBEsol": 1.26, "RPBE": 1.33}, {"member": "N as an interstitial", "r²SCAN": 1.21, "PBEsol": 1.11, "RPBE": 1.13}, {"member": "O as an interstitial", "note": "For O as an interstitial, at the boundary: its lowest form also has Si of the clean cell over 0.7 Å from any site, as when the guest pushes an atom aside or takes its place.", "r²SCAN": 1.26, "PBEsol": 1.26, "RPBE": 1.14}, {"member": "F as an interstitial", "note": "For F as an interstitial, at the boundary: its lowest form also has Si of the clean cell over 0.7 Å from any site, as when the guest pushes an atom aside or takes its place.", "r²SCAN": 1.2, "PBEsol": 1.25, "RPBE": 1.11}, {"member": "the Si interstitial", "r²SCAN": 0.97, "PBEsol": 1.03, "RPBE": 0.93}, {"member": "the W interstitial", "note": "At the boundary its lowest form is W on Si and what that has displaced, which in r²SCAN is 0.37 eV under the lowest listed one with no antisite. For the W interstitial, at the boundary: its lowest form has an atom on another element's site, and might come apart. For the W interstitial, at the boundary: its route along [1-20] passes a form with an atom on another element's site, and such routes weren't sought systematically. For the W interstitial, at the boundary: its highest hop along [1-20] moves 4 atoms at once, by 7.7 Å in all, in a cell only 8.4 Å wide, so its barrier may depend on that width.", "r²SCAN": 2.69, "PBEsol": 2.67, "RPBE": 2.49}], "agreement": {"margin": 0.05, "all methods": {"on_each_member's_sign": {"agree": 8, "disagree": 0}, "on_each_pair's_order": {"agree": 20, "disagree": 0, "too_close_to_tell": 8}}, "PBEsol against r²SCAN": {"on_each_member's_sign": {"agree": 8, "disagree": 0}, "on_each_pair's_order": {"agree": 20, "disagree": 0, "too_close_to_tell": 8}, "mean_difference": -0.0675, "mean_absolute_difference_as_percent_of_the_mean_size": 8.1, "mean_absolute_difference_in_changes_between_members_as_percent_of_their_mean_size": 24.6}, "RPBE against r²SCAN": {"on_each_member's_sign": {"agree": 8, "disagree": 0}, "on_each_pair's_order": {"agree": 23, "disagree": 0, "too_close_to_tell": 5}, "mean_difference": -0.13, "mean_absolute_difference_as_percent_of_the_mean_size": 9.8, "mean_absolute_difference_in_changes_between_members_as_percent_of_their_mean_size": 17.0}}}, {"quantity": "segregation energy of the lowest state, in eV (negative where it's bound)", "methods_and_checks": ["r²SCAN forms and saddles in the DFT code, from a learned potential's search, with the other methods as single points on those structures, scaled to their own lattices. They're at 0 K, with one defect in a small periodic cell. Each migration barrier counts from the lowest state in its own cell, so a boundary that binds the mover can have a higher one than the crystal and still carry more. A migration barrier leaves out the cost of forming the defect. Antisites weren't sought beside a guest, while one of the host's own defects stands for any small group that was found with that atom less or more. Too few measurements could be compared to pass or fail our migration barriers in conducting compounds. The mean error of r²SCAN was 1.56 eV for 3 loosely measured activation energies of guests in films of TiN (205% of their size, with all of ours too high). Such measurements disagree widely, and a film may have open gaps between its grains. The perfect crystal's energy, from which a segregation energy counts, is corrected to a cell of 432 sites, by a method's own change there, or else by that of r²SCAN (or RPBE, for RPBE+D4). In MoSi2 and WSi2 a defect's energy can converge slowly with the cell's size. So a weak binding's sign may differ at a lower coverage. "], "members": [{"member": "H as an interstitial", "r²SCAN": -0.76, "PBEsol": -0.84, "RPBE": -0.79}, {"member": "B as an interstitial", "note": "For B as an interstitial, at the boundary: its lowest form also has Si of the clean cell over 0.7 Å from any site, as when the guest pushes an atom aside or takes its place.", "r²SCAN": -1.71, "PBEsol": -1.55, "RPBE": -1.64}, {"member": "C as an interstitial", "note": "For C as an interstitial, at the boundary: its lowest form also has Si of the clean cell over 0.7 Å from any site, as when the guest pushes an atom aside or takes its place.", "r²SCAN": -2.79, "PBEsol": -2.43, "RPBE": -2.32}, {"member": "N as an interstitial", "r²SCAN": -2.25, "PBEsol": -1.78, "RPBE": -1.82}, {"member": "O as an interstitial", "note": "For O as an interstitial, at the boundary: its lowest form also has Si of the clean cell over 0.7 Å from any site, as when the guest pushes an atom aside or takes its place.", "r²SCAN": -2.27, "PBEsol": -2.02, "RPBE": -2.04}, {"member": "F as an interstitial", "note": "For F as an interstitial, at the boundary: its lowest form also has Si of the clean cell over 0.7 Å from any site, as when the guest pushes an atom aside or takes its place.", "r²SCAN": -3.11, "PBEsol": -3.11, "RPBE": -3.02}, {"member": "the Si interstitial", "r²SCAN": -3.85, "PBEsol": -3.98, "RPBE": -3.81}, {"member": "the W interstitial", "note": "At the boundary its lowest form is W on Si and what that has displaced, which in r²SCAN is 0.37 eV under the lowest listed one with no antisite. For the W interstitial, at the boundary: its lowest form has an atom on another element's site, and might come apart. For the W interstitial, at the boundary: its route along [1-20] passes a form with an atom on another element's site, and such routes weren't sought systematically. For the W interstitial, at the boundary: its highest hop along [1-20] moves 4 atoms at once, by 7.7 Å in all, in a cell only 8.4 Å wide, so its barrier may depend on that width. For the W interstitial, in the perfect crystal: its route in any direction passes a form with an atom on another element's site, and such routes weren't sought systematically.", "r²SCAN": -5.55, "PBEsol": -5.57, "RPBE": -5.23}], "agreement": {"margin": 0.05, "all methods": {"on_each_member's_sign": {"agree": 8, "disagree": 0}, "on_each_pair's_order": {"agree": 27, "disagree": 0, "too_close_to_tell": 1}}, "PBEsol against r²SCAN": {"on_each_member's_sign": {"agree": 8, "disagree": 0}, "on_each_pair's_order": {"agree": 27, "disagree": 0, "too_close_to_tell": 1}, "mean_difference": 0.126, "mean_absolute_difference_as_percent_of_the_mean_size": 6.6, "mean_absolute_difference_in_changes_between_members_as_percent_of_their_mean_size": 15.6}, "RPBE against r²SCAN": {"on_each_member's_sign": {"agree": 8, "disagree": 0}, "on_each_pair's_order": {"agree": 27, "disagree": 0, "too_close_to_tell": 1}, "mean_difference": 0.202, "mean_absolute_difference_as_percent_of_the_mean_size": 7.5, "mean_absolute_difference_in_changes_between_members_as_percent_of_their_mean_size": 13.4}}}, {"quantity": "migration barrier in the easiest direction less the perfect crystal's, in eV", "methods_and_checks": ["r²SCAN forms and saddles in the DFT code, from a learned potential's search, with the other methods as single points on those structures, scaled to their own lattices. They're at 0 K, with one defect in a small periodic cell. Each migration barrier counts from the lowest state in its own cell, so a boundary that binds the mover can have a higher one than the crystal and still carry more. A migration barrier leaves out the cost of forming the defect. Antisites weren't sought beside a guest, while one of the host's own defects stands for any small group that was found with that atom less or more. Too few measurements could be compared to pass or fail our migration barriers in conducting compounds. The mean error of r²SCAN was 1.56 eV for 3 loosely measured activation energies of guests in films of TiN (205% of their size, with all of ours too high). Such measurements disagree widely, and a film may have open gaps between its grains."], "members": [{"member": "H as an interstitial", "r²SCAN": 0.1, "PBEsol": 0.08, "RPBE": 0.08}, {"member": "B as an interstitial", "note": "For B as an interstitial, at the boundary: its lowest form also has Si of the clean cell over 0.7 Å from any site, as when the guest pushes an atom aside or takes its place."}, {"member": "C as an interstitial", "note": "For C as an interstitial, at the boundary: its lowest form also has Si of the clean cell over 0.7 Å from any site, as when the guest pushes an atom aside or takes its place.", "r²SCAN": 0.78, "PBEsol": 0.34, "RPBE": 0.53}, {"member": "N as an interstitial", "r²SCAN": 0.32, "PBEsol": 0.25, "RPBE": 0.32}, {"member": "O as an interstitial", "note": "For O as an interstitial, at the boundary: its lowest form also has Si of the clean cell over 0.7 Å from any site, as when the guest pushes an atom aside or takes its place.", "r²SCAN": 0.31, "PBEsol": 0.29, "RPBE": 0.26}, {"member": "F as an interstitial", "note": "For F as an interstitial, at the boundary: its lowest form also has Si of the clean cell over 0.7 Å from any site, as when the guest pushes an atom aside or takes its place.", "PBEsol": 0.95, "RPBE": 0.84}, {"member": "the Si interstitial", "r²SCAN": 0.53, "PBEsol": 0.6, "RPBE": 0.53}, {"member": "the W interstitial", "note": "At the boundary its lowest form is W on Si and what that has displaced, which in r²SCAN is 0.37 eV under the lowest listed one with no antisite. For the W interstitial, at the boundary: its lowest form has an atom on another element's site, and might come apart. For the W interstitial, at the boundary: its route along [1-20] passes a form with an atom on another element's site, and such routes weren't sought systematically. For the W interstitial, at the boundary: its highest hop along [1-20] moves 4 atoms at once, by 7.7 Å in all, in a cell only 8.4 Å wide, so its barrier may depend on that width. For the W interstitial, in the perfect crystal: its route in any direction passes a form with an atom on another element's site, and such routes weren't sought systematically.", "r²SCAN": 1.04, "PBEsol": 1.1, "RPBE": 0.95}]}, {"quantity": "activation energy of that mover's dilute flux in the easiest direction less the perfect crystal's, in eV (with the segregation energy counted)", "methods_and_checks": ["r²SCAN forms and saddles in the DFT code, from a learned potential's search, with the other methods as single points on those structures, scaled to their own lattices. They're at 0 K, with one defect in a small periodic cell. Each migration barrier counts from the lowest state in its own cell, so a boundary that binds the mover can have a higher one than the crystal and still carry more. A migration barrier leaves out the cost of forming the defect. Antisites weren't sought beside a guest, while one of the host's own defects stands for any small group that was found with that atom less or more. Too few measurements could be compared to pass or fail our migration barriers in conducting compounds. The mean error of r²SCAN was 1.56 eV for 3 loosely measured activation energies of guests in films of TiN (205% of their size, with all of ours too high). Such measurements disagree widely, and a film may have open gaps between its grains. The perfect crystal's energy, from which a segregation energy counts, is corrected to a cell of 432 sites, by a method's own change there, or else by that of r²SCAN (or RPBE, for RPBE+D4). In MoSi2 and WSi2 a defect's energy can converge slowly with the cell's size. So a weak binding's sign may differ at a lower coverage. "], "members": [{"member": "H as an interstitial", "r²SCAN": -0.66, "PBEsol": -0.76, "RPBE": -0.71}, {"member": "B as an interstitial", "note": "For B as an interstitial, at the boundary: its lowest form also has Si of the clean cell over 0.7 Å from any site, as when the guest pushes an atom aside or takes its place.", "r²SCAN": -2.23, "PBEsol": -2.07, "RPBE": -2.0}, {"member": "C as an interstitial", "note": "For C as an interstitial, at the boundary: its lowest form also has Si of the clean cell over 0.7 Å from any site, as when the guest pushes an atom aside or takes its place.", "r²SCAN": -2.01, "PBEsol": -2.09, "RPBE": -1.79}, {"member": "N as an interstitial", "r²SCAN": -1.92, "PBEsol": -1.53, "RPBE": -1.5}, {"member": "O as an interstitial", "note": "For O as an interstitial, at the boundary: its lowest form also has Si of the clean cell over 0.7 Å from any site, as when the guest pushes an atom aside or takes its place.", "r²SCAN": -1.96, "PBEsol": -1.73, "RPBE": -1.78}, {"member": "F as an interstitial", "note": "For F as an interstitial, at the boundary: its lowest form also has Si of the clean cell over 0.7 Å from any site, as when the guest pushes an atom aside or takes its place.", "r²SCAN": -2.23, "PBEsol": -2.16, "RPBE": -2.18}, {"member": "the Si interstitial", "r²SCAN": -3.32, "PBEsol": -3.38, "RPBE": -3.28}, {"member": "the W interstitial", "note": "At the boundary its lowest form is W on Si and what that has displaced, which in r²SCAN is 0.37 eV under the lowest listed one with no antisite. For the W interstitial, at the boundary: its lowest form has an atom on another element's site, and might come apart. For the W interstitial, at the boundary: its route along [1-20] passes a form with an atom on another element's site, and such routes weren't sought systematically. For the W interstitial, at the boundary: its highest hop along [1-20] moves 4 atoms at once, by 7.7 Å in all, in a cell only 8.4 Å wide, so its barrier may depend on that width. For the W interstitial, in the perfect crystal: its route in any direction passes a form with an atom on another element's site, and such routes weren't sought systematically.", "r²SCAN": -4.51, "PBEsol": -4.48, "RPBE": -4.28}], "agreement": {"margin": 0.05, "all methods": {"on_each_member's_sign": {"agree": 8, "disagree": 0}, "on_each_pair's_order": {"agree": 24, "disagree": 0, "too_close_to_tell": 4}}, "PBEsol against r²SCAN": {"on_each_member's_sign": {"agree": 8, "disagree": 0}, "on_each_pair's_order": {"agree": 24, "disagree": 0, "too_close_to_tell": 4}, "mean_difference": 0.08, "mean_absolute_difference_as_percent_of_the_mean_size": 5.9, "mean_absolute_difference_in_changes_between_members_as_percent_of_their_mean_size": 16.2}, "RPBE against r²SCAN": {"on_each_member's_sign": {"agree": 8, "disagree": 0}, "on_each_pair's_order": {"agree": 25, "disagree": 0, "too_close_to_tell": 3}, "mean_difference": 0.165, "mean_absolute_difference_as_percent_of_the_mean_size": 7.5, "mean_absolute_difference_in_changes_between_members_as_percent_of_their_mean_size": 13.8}}}]}